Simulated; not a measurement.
{"formula": "CaAgAl3", "space_group": "I4mm", "property": "orbital make-up of the electronic states", "method": {"name": "r²SCAN, with Löwdin's projections of the states", "program": "our DFT code", "known_error": "In our tests on 61 crystals, our DFT code and VASP agreed within 0.05 eV on a centre and 1 point on a share nine times in ten, but another choice of orbitals often changes a share by 10 to 60% of itself, and typically moves a centre by 0.1 eV, or by 0.3 for an early metal's d and 0.7 for a metal's p."}, "notes": ["Our DFT code projects the states on free atoms' orbitals, made orthogonal by Löwdin's method, and our own script averages over energy, so counts and shares are approximate.", "A shell's centre is the mean energy of the middle 80% of its filled states, over all its element's atoms, and its marks are the means around their 10% and 90% points. Its count includes its share of the bonds, so a formally empty shell has one too.", "Energies are from the Fermi level, and states are counted down to −12 eV, or −17 for Al 3p. A shell may have gaps between its marks, so its centre is a mean and needn't be a level. Weight in a distant band can pull a mark far out, and the centre too.", "Densities of states are of both spins, and are converged to about 5%, except beside narrow peaks and in dips. Those at the Fermi level are averaged over about 0.1 eV, so beside a steep edge they take in its tail.", "The rest of the states lies in shells that aren't named, such as most elements' outer s, or in no orbital, as between the atoms. Most metals' empty p shells aren't projected on, so their neighbours' counts and shares take in part of that weight.", "The empty d shell of Ca is projected on for the shares, and not for the counts.", "The d shell of Ca is wide enough to take in part of the neighbours' states, so its weight at the Fermi level can be too high."], "structure": {"cell": {"a": 4.157, "c": 11.825}, "sites": [["Ca", "2a", 0, 0, 0], ["Ag", "2a", 0, 0, 0.3919], ["Al", "2a", 0, 0, 0.61], ["Al", "4b", 0, 0.5, 0.2519]], "relaxed_in": "r²SCAN", "starting_structure": "a guess, made by putting other elements into another crystal's structure, and relaxing or resizing it with learned potentials"}, "values": {"filled_shells": {"Ag 4d": {"electrons_per_atom": 9.7, "centre_eV": -5.64, "lower_mark_eV": -6.2, "upper_mark_eV": -4.8}, "Al 3p": {"electrons_per_atom": 2.5, "centre_eV": -2.9, "lower_mark_eV": -6.9, "upper_mark_eV": -0.5}}, "states_at_the_fermi_level_per_eV_per_atom": 0.38, "mean_states_per_eV_per_atom_in_ranges_from_the_fermi_level": {"−1.5 to 0 eV": 0.46, "−0.3 to 0 eV": 0.39, "0 to 0.3 eV": 0.29, "0 to 1.5 eV": 0.24}, "shares_at_the_fermi_level_percent": {"Al 3p": 65, "Ca 3d": 17, "Ag 4d": 3, "the rest": 15}, "states_at_the_fermi_level_per_eV_per_atom_of_its_element": {"Ca 3d": 0.32, "Ag 4d": 0.056, "Al 3p": 0.41}}, "ground_state": {"method": "r²SCAN", "program": "our DFT code", "energy_above_hull_meV_per_atom": 3, "magnetic_order": "none"}, "notes_on_the_results": {"notes": ["Within 1.5 eV of the Fermi level the density of states, per eV and atom and averaged over about 0.1 eV, is highest (0.56) at −1.05 eV. It stays above half of that from −2.93 to +0.18 eV, which reaches beyond those 1.5 eV. Within 1.5 eV of the Fermi level it is lowest (0.16) at +0.90 eV."]}, "run_times": {"this_property": ["Our DFT code, r²SCAN single point with density of states, 2 runs (5 atoms, 9×9×9 k-mesh, 17×17×17 k-mesh for the density of states): 11 to 14 s each on 16 vCPUs (AMD EPYC).", "Of these, the runs added for the analysis of the shells (methods run: r²SCAN) used 3.7 vCPU-minutes.", "Of these, the runs added for the analysis of the Fermi level (methods run: r²SCAN) used 2.9 vCPU-minutes.", "A calculation may also rest on runs that weren't added for it."]}}